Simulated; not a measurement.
{"material": "F-43m GaN(110) on Pnma Ca₃SiO(001)", "family": "junctions of semiconductors and insulators", "design": {"substrate": "Ca3SiO", "film": "GaN F-43m", "fit": 1}, "method": "One abrupt interface between two stoichiometric slabs in vacuum, at 0 K, with the film strained to the substrate. Indices are on the axes of each space group's standard setting. Each crystal was relaxed beforehand in r²SCAN+rVV10 in VASP. The learned potential PET-MAD ranked its faces and endings, and with D3 chose the arrangement, and but for magnetic metals and some other magnets set the film's thinning and inner displacements and each slab's far face, which DFT holds as they are. r²SCAN+rVV10 in our DFT code (PAW, 480 eV, dipole correction) relaxed up to 6 Å on each side of the interface, and the same atoms of each slab alone, for up to three pairs of endings. The values are those of the pair with the highest work of separation less the cost of its two cuts, which is the potential's less what the bare slabs gain in DFT. Band edges are those of the unstrained bulk crystals in HSE06, plus any spin–orbit shift from r²SCAN in VASP, lined up by the atoms' potentials in each slab's middle, and followed to the interface along any field there.", "check_against_measurements": {"summary": "The valence offsets were compared with published measurements on 103 pairs, whatever face was measured, and the conduction offsets on 40, many of them derived from measured gaps. They were 0.91 and 0.93 eV off (root mean square). Half of the valence offsets were within 0.38 eV, but 19 missed by over 1 eV, and the worst by 3.9 eV. Sorted afterwards, those with a face that is said to be made neutral by a partly filled plane, or with a warning of a field, did no better than predicting no change, and those with a gap of over 6 eV were about 1.2 eV off. The work and the dipole are unchecked. About a fifth of the library was added after this comparison: most of its magnets, ordered alloys and semimetals, every crystal of over 24 atoms, and those with Pr, Nd or a noble gas.", "properties": {"valence offset": {"bar": "missed, with a mean error in a change of 0.92 eV, against a bar of 0.35 and 1.76 for predicting no change", "least_change_taken_as_resolved": "0.95 eV"}, "conduction offset": {"bar": "missed, with a mean error in a change of 0.70 eV, against a bar of 0.35 and 1.42 for predicting no change", "least_change_taken_as_resolved": "0.95 eV"}}}, "known_limit": "Our DFT code often warns that a k-mesh, which is shifted off Γ, lacks the crystal's symmetry. For 107 bulk crystals with that warning, the HSE06 gaps were within 0.1 eV of VASP's. Its effect on the slabs is untested.", "warnings": ["Nothing tests how far the two crystals would react in time, or whether this interface could be grown. Other faces, endings or oxygen contents can give very different values."], "caution": "Some of these results are doubtful; see the notes after them.", "substrate": {"formula": "Ca3SiO", "space_group": "Pnma", "lattice_lengths_A": [6.632, 9.374, 6.652], "face": "(001)", "cells_in_the_ending": 1, "outer_planes_before_relaxing": "Ca₂, CaSi₂O₂ at 1.7 Å, Ca at 1.9 Å (the cut goes through a plane of Ca₄, and leaves it partly filled, with Ca₂)", "on_the_relaxed_bare_face": "each element's outermost atom lies at a depth of 0.0 Å for Ca, 1.2 Å for O and 1.4 Å for Si", "hse06_gap_eV": 0.55, "r2scan_rvv10_gap_without_spin_orbit_coupling_eV": 0.27, "spin_orbit_coupling_included": false, "bare_ionisation_energy_eV": 1.89, "bare_electron_affinity_eV": 1.34}, "film": {"formula": "GaN", "space_group": "F-43m", "lattice_lengths_A": [4.497, 4.497, 4.497], "face": "(110)", "cells_in_the_ending": 1, "outer_planes_before_relaxing": "GaN, GaN at 1.6 Å", "on_the_relaxed_bare_face": "each element's outermost atom lies at a depth of 0.0 Å for N and 0.2 Å for Ga", "note": "The lattice lengths are the unstrained crystal's, and the bare levels the strained film's.", "hse06_gap_eV": 3.0, "r2scan_rvv10_gap_without_spin_orbit_coupling_eV": 2.14, "spin_orbit_coupling_included": true, "bare_ionisation_energy_eV": 6.71, "bare_electron_affinity_eV": 3.7}, "fit": "4 cells of GaN(110) on 1 of Ca₃SiO(001), with [1-10] along [100], in 62.2 Å² and 166 atoms; the film is strained by +4.3% and +4.2% in the plane and −1.8% along its normal", "values": {"valence_offset_eV": -2.31, "conduction_offset_eV": 0.14, "work_of_separation_J_per_m2": 1.49, "shortest_distance_across_A": 2.3, "interface_dipole_eV": 2.5, "alignment": "between types I and II, as the two conduction edges are nearly level"}, "standard_errors": {"work_of_separation_J_per_m2": 0.03, "valence_offset_eV": 0.29, "conduction_offset_eV": 0.29, "interface_dipole_eV": 0.32, "shortest_distance_across_A": 0.01}, "definitions": {"valence_offset_eV": "The film's valence edge less the substrate's.", "conduction_offset_eV": "The film's conduction edge less the substrate's.", "work_of_separation_J_per_m2": "The energy to part the interface into two relaxed slabs, with the film still strained.", "shortest_distance_across_A": "The shortest distance between an atom of the substrate and one of the film.", "interface_dipole_eV": "How far joining raises the film's levels against the substrate's, from where a common vacuum level puts them.", "standard_errors": "Rough allowances for tied endings, a field in a slab, charge in r²SCAN's bands or a semimetal's gap on the k-mesh. They aren't statistical, and leave out the method's own error."}, "search": ["the learned potential PET-MAD, with D3's dispersion, relaxed 32 placings of 3 pairs of endings, and has a work of separation of 1.65 J/m² for this one", "Ca₃SiO ends, before relaxing and in one cell of its face, in Ca₂, CaSi₂O₂ at 1.7 Å, Ca at 1.9 Å (the cut goes through a plane of Ca₄, and leaves it partly filled, with Ca₂)", "GaN ends, before relaxing and in one cell of its face, in GaN, GaN at 1.6 Å"], "other_endings": ["in the same DFT with Ca₃SiO ending in Ca₂, CaSi₂O₂ at 1.6 Å, Ca at 1.8 Å (the cut goes through a plane of Ca₄, and leaves it partly filled, with Ca₂), which ranks 0.03 J/m² behind: valence offset −2.89 eV, conduction offset −0.44 eV, dipole +1.86 eV and work of separation 1.43 J/m², with a bare ionisation energy of 1.95 eV for Ca₃SiO and N–Ca nearest across (its joined cell's furthest atom, of Ca, moved 0.60 Å; less sure, for charge in r²SCAN's own bands)", "in the same DFT with Ca₃SiO ending in another arrangement of the same planes, which ranks 0.05 J/m² behind: valence offset −2.89 eV, conduction offset −0.44 eV, dipole +1.85 eV and work of separation 1.43 J/m², with a bare ionisation energy of 1.96 eV for Ca₃SiO and N–Ca nearest across (its joined cell's furthest atom, of Ca, moved 0.63 Å; less sure, for charge in r²SCAN's own bands)", "another pair of endings ties with the first, in this ranking or in the potential's alone, so its values could have come first"], "bonding": "shortest distance across 2.30 Å (N–Ca, the film's atom first); contacts within 1.17 times their covalent radii and 0.7 Å of both atoms' shortest: N–Ca 9.7 per nm² at 2.30–2.60 Å, Ga–Ca 12.9 per nm² at 2.77–3.19 Å", "structure": {"cell_A": [[6.632, 0.0, 0.0], [0.0, 9.374, 0.0], [0.0, 0.0, 56.0]], "symbols": "Ca Ca Ca Si O O Si Ca Ca Ca Ca Ca Ca Si O O Si Ca Ca Ca Ca Ca Ca Si O O Si Ca Ca Ca Ca Ca Ca Si O O Si Ca Ca Ca Ca Ca Ca Si O O Si Ca Ca Ca Ca Ca Ca Si O O Si Ca Ca Ca Ca Ca Ca Si O O Si Ca Ca Ca Ga N Ga N Ga N Ga N Ga N Ga N Ga N Ga N Ga N Ga N Ga N Ga N Ga N Ga N Ga N Ga N Ga N Ga N Ga N Ga N Ga N Ga N Ga N Ga N Ga N Ga N Ga N Ga N Ga N Ga N Ga N Ga N Ga N Ga N Ga N Ga N Ga N Ga N Ga N Ga N Ga N Ga N Ga N Ga N Ga N Ga N Ga N Ga N", "substrate_atoms": 70, "positions_from_the_learned_potential_A": [[5.65, 0.02, 7.51], [1.01, 4.68, 7.52], [3.31, 7.03, 8.59], [0.01, 2.34, 8.91], [3.01, 4.7, 8.69], [3.63, 9.36, 8.68], [0.01, 7.04, 8.95], [3.31, 2.34, 8.74], [4.91, 9.26, 10.55], [5.03, 4.75, 10.21], [1.64, 9.31, 10.26], [1.76, 4.79, 10.59], [0.01, 2.34, 11.92], [3.33, 7.04, 12.06], [6.61, 4.68, 12.09], [0.01, 0.01, 12.09], [3.3, 2.34, 12.06], [0.01, 7.03, 12.23], [4.93, 0.16, 13.67], [4.93, 4.53, 13.67], [1.61, 0.16, 13.76], [1.61, 4.53, 13.76], [3.31, 7.03, 15.16], [6.62, 2.34, 15.38], [3.32, 4.69, 15.38], [3.32, 0.0, 15.38], [0.02, 7.03, 15.38], [3.32, 2.34, 15.6], [5.02, 9.22, 17.0], [5.02, 4.84, 17.0], [1.7, 9.22, 17.09], [1.7, 4.84, 17.09], [0.0, 2.34, 18.49], [3.33, 7.03, 18.7], [0.0, 4.69, 18.71], [0.0, 0.0, 18.71], [3.3, 2.34, 18.71], [6.63, 7.03, 18.92], [4.93, 0.16, 20.32], [4.93, 4.53, 20.32], [1.61, 0.16, 20.41], [1.61, 4.53, 20.41], [3.31, 7.03, 21.81], [6.62, 2.34, 22.03], [3.32, 4.69, 22.03], [3.32, 0.0, 22.03], [0.02, 7.03, 22.03], [3.32, 2.34, 22.25], [5.02, 9.22, 23.65], [5.02, 4.84, 23.65], [1.7, 9.22, 23.74], [1.7, 4.84, 23.74], [6.61, 2.34, 25.19], [3.35, 7.05, 25.29], [0.01, 4.69, 25.32], [6.62, 9.36, 25.33], [3.33, 2.36, 25.29], [0.0, 7.04, 25.58], [4.94, 0.12, 27.25], [4.83, 4.62, 26.83], [1.72, 0.17, 26.88], [1.6, 4.6, 27.17], [3.15, 7.12, 28.78], [0.02, 2.26, 28.59], [3.43, 4.74, 28.51], [3.07, 0.08, 28.57], [0.07, 6.82, 28.56], [3.07, 2.42, 28.97], [5.24, 4.65, 29.92], [0.96, 9.22, 30.05], [2.67, 4.79, 48.29], [4.33, 5.63, 48.49], [1.01, 2.23, 47.04], [2.67, 3.33, 47.0], [2.67, 4.56, 45.4], [1.01, 5.7, 45.43], [1.01, 2.2, 43.87], [2.67, 3.35, 43.87], [2.67, 4.55, 42.31], [1.01, 5.69, 42.31], [4.33, 2.2, 40.75], [2.67, 3.35, 40.75], [2.67, 4.55, 39.19], [4.33, 5.69, 39.19], [1.01, 2.2, 37.63], [2.67, 3.35, 37.62], [2.66, 4.55, 36.07], [1.01, 5.69, 36.04], [1.02, 2.21, 34.47], [2.68, 3.36, 34.47], [2.67, 4.54, 32.87], [1.01, 5.64, 32.9], [0.93, 2.49, 31.25], [2.76, 3.28, 31.32], [2.67, 0.1, 48.29], [4.33, 0.94, 48.49], [1.01, 6.91, 47.04], [2.67, 8.02, 47.0], [2.67, 9.24, 45.4], [1.01, 1.01, 45.43], [1.01, 6.89, 43.87], [2.67, 8.03, 43.87], [2.67, 9.23, 42.31], [1.01, 1.0, 42.31], [4.33, 6.89, 40.75], [2.67, 8.03, 40.75], [2.67, 9.23, 39.19], [4.33, 1.0, 39.19], [1.01, 6.89, 37.63], [2.67, 8.03, 37.62], [2.66, 9.23, 36.07], [1.02, 1.01, 36.02], [1.02, 6.89, 34.5], [2.66, 8.04, 34.48], [2.61, 9.22, 32.9], [1.01, 1.03, 32.78], [0.88, 6.79, 31.33], [2.6, 7.91, 31.33], [5.99, 4.79, 48.29], [1.01, 5.63, 48.49], [4.33, 2.23, 47.04], [5.99, 3.33, 47.0], [5.99, 4.56, 45.4], [4.33, 5.7, 45.43], [4.33, 2.2, 43.87], [5.99, 3.35, 43.87], [5.99, 4.55, 42.31], [4.33, 5.69, 42.31], [1.01, 2.2, 40.75], [5.99, 3.35, 40.75], [5.99, 4.55, 39.19], [1.01, 5.69, 39.19], [4.33, 2.2, 37.63], [5.99, 3.35, 37.62], [5.99, 4.56, 36.11], [4.32, 5.68, 36.06], [4.32, 2.21, 34.6], [5.98, 3.34, 34.58], [5.99, 4.59, 33.09], [4.33, 5.71, 32.92], [4.35, 2.35, 31.81], [5.92, 3.37, 31.65], [5.99, 0.1, 48.29], [1.01, 0.94, 48.49], [4.33, 6.91, 47.04], [5.99, 8.02, 47.0], [5.99, 9.24, 45.4], [4.33, 1.01, 45.43], [4.33, 6.89, 43.87], [5.99, 8.03, 43.87], [5.99, 9.23, 42.31], [4.33, 1.0, 42.31], [1.01, 6.89, 40.75], [5.99, 8.03, 40.75], [5.99, 9.23, 39.19], [1.01, 1.0, 39.19], [4.33, 6.89, 37.63], [5.99, 8.03, 37.62], [6.0, 9.24, 36.09], [4.32, 0.98, 36.08], [4.32, 6.92, 34.57], [6.0, 8.04, 34.54], [6.02, 9.26, 33.0], [4.31, 0.92, 33.01], [4.33, 7.22, 31.71], [6.01, 8.06, 31.51]], "relaxed_positions_A": [[5.65, 0.02, 7.51], [1.01, 4.68, 7.52], [3.31, 7.03, 8.59], [0.01, 2.34, 8.91], [3.01, 4.7, 8.69], [3.63, 9.36, 8.68], [0.01, 7.04, 8.95], [3.31, 2.34, 8.74], [4.91, 9.26, 10.55], [5.03, 4.75, 10.21], [1.64, 9.31, 10.26], [1.76, 4.79, 10.59], [0.01, 2.34, 11.92], [3.33, 7.04, 12.06], [6.61, 4.68, 12.09], [0.01, 0.01, 12.09], [3.3, 2.34, 12.06], [0.01, 7.03, 12.23], [4.93, 0.16, 13.67], [4.93, 4.53, 13.67], [1.61, 0.16, 13.76], [1.61, 4.53, 13.76], [3.31, 7.03, 15.16], [6.62, 2.34, 15.38], [3.32, 4.69, 15.38], [3.32, 0.0, 15.38], [0.02, 7.03, 15.38], [3.32, 2.34, 15.6], [5.02, 9.22, 17.0], [5.02, 4.84, 17.0], [1.7, 9.22, 17.09], [1.7, 4.84, 17.09], [0.0, 2.34, 18.49], [3.33, 7.03, 18.7], [0.0, 4.69, 18.71], [0.0, 0.0, 18.71], [3.3, 2.34, 18.71], [6.63, 7.03, 18.92], [4.93, 0.16, 20.32], [4.93, 4.53, 20.32], [1.61, 0.16, 20.41], [1.61, 4.53, 20.41], [3.31, 7.03, 21.81], [6.62, 2.34, 22.03], [3.32, 4.69, 22.03], [3.32, 0.0, 22.03], [0.02, 7.03, 22.03], [3.32, 2.34, 22.25], [5.02, 9.22, 23.65], [5.02, 4.84, 23.65], [1.7, 9.22, 23.74], [1.7, 4.84, 23.74], [6.61, 2.35, 25.19], [3.33, 7.06, 25.36], [0.02, 4.69, 25.34], [6.64, 9.35, 25.33], [3.33, 2.37, 25.34], [0.02, 7.03, 25.53], [5.06, 0.05, 27.23], [4.82, 4.67, 26.81], [1.79, 0.15, 26.83], [1.54, 4.62, 27.28], [3.29, 7.11, 28.74], [0.01, 2.19, 28.73], [3.44, 4.75, 28.47], [3.18, 0.09, 28.47], [-0.04, 6.86, 28.73], [3.32, 2.41, 28.81], [5.18, 4.62, 30.05], [1.39, 9.3, 30.04], [3.27, 4.83, 48.16], [4.93, 5.67, 48.35], [1.62, 2.27, 46.9], [3.27, 3.37, 46.87], [3.27, 4.6, 45.27], [1.61, 5.74, 45.29], [1.61, 2.25, 43.73], [3.27, 3.39, 43.73], [3.27, 4.59, 42.17], [1.61, 5.74, 42.17], [4.93, 2.25, 40.61], [3.27, 3.39, 40.61], [3.27, 4.59, 39.05], [4.93, 5.74, 39.05], [1.61, 2.25, 37.49], [3.27, 3.39, 37.49], [3.28, 4.59, 35.92], [1.62, 5.73, 35.94], [1.63, 2.26, 34.34], [3.29, 3.4, 34.36], [3.31, 4.56, 32.75], [1.63, 5.66, 32.84], [1.53, 2.58, 31.24], [3.39, 3.28, 31.2], [3.27, 0.14, 48.16], [4.93, 0.99, 48.35], [1.62, 6.96, 46.9], [3.27, 8.06, 46.87], [3.27, 9.29, 45.27], [1.61, 1.06, 45.29], [1.61, 6.94, 43.73], [3.27, 8.08, 43.73], [3.27, 9.28, 42.17], [1.61, 1.05, 42.17], [4.93, 6.94, 40.61], [3.27, 8.08, 40.61], [3.27, 9.28, 39.05], [4.93, 1.05, 39.05], [1.61, 6.94, 37.49], [3.27, 8.08, 37.49], [3.27, 9.28, 35.92], [1.62, 1.05, 35.91], [1.63, 6.94, 34.39], [3.27, 8.09, 34.35], [3.24, 9.24, 32.74], [1.63, 1.09, 32.71], [1.46, 6.85, 31.33], [3.16, 7.97, 31.19], [6.59, 4.83, 48.16], [1.62, 5.67, 48.35], [4.93, 2.27, 46.9], [6.59, 3.37, 46.87], [6.59, 4.6, 45.27], [4.93, 5.74, 45.29], [4.93, 2.25, 43.73], [6.59, 3.39, 43.73], [6.59, 4.59, 42.17], [4.93, 5.74, 42.17], [1.61, 2.25, 40.61], [6.59, 3.39, 40.61], [6.59, 4.59, 39.05], [1.61, 5.74, 39.05], [4.93, 2.25, 37.49], [6.59, 3.39, 37.49], [6.59, 4.6, 35.96], [4.93, 5.74, 35.91], [4.92, 2.25, 34.39], [6.58, 3.38, 34.45], [6.56, 4.64, 32.95], [4.92, 5.78, 32.71], [5.08, 2.18, 31.38], [6.52, 3.45, 31.51], [6.59, 0.14, 48.16], [1.62, 0.99, 48.35], [4.93, 6.96, 46.9], [6.59, 8.06, 46.87], [6.59, 9.29, 45.27], [4.93, 1.06, 45.29], [4.93, 6.94, 43.73], [6.59, 8.08, 43.73], [6.59, 9.28, 42.17], [4.93, 1.05, 42.17], [1.61, 6.94, 40.61], [6.59, 8.08, 40.61], [6.59, 9.28, 39.05], [1.61, 1.05, 39.05], [4.93, 6.94, 37.49], [6.59, 8.08, 37.49], [6.59, 9.28, 35.96], [4.93, 1.04, 35.94], [4.92, 6.95, 34.34], [6.6, 8.06, 34.45], [6.63, 9.32, 32.94], [4.93, 0.97, 32.85], [5.01, 7.28, 31.24], [6.66, 8.14, 31.5]], "largest_force_eV_per_A": 0.048}, "notes_on_the_results": {"warnings": ["Ca₃SiO's bare levels, and so the dipole, are those of its partly filled plane, and may be far from a real surface's. So may the line-up, where the crystals hardly bond."]}, "run_times": ["structure search with the learned potential PET-MAD and D3 (166 atoms): 354 s on 16 vCPUs (AMD EPYC).", "r²SCAN+rVV10 potentials and edges of a bulk crystal in our DFT code, 2 runs (2 to 20 atoms): 6 s each on 16 vCPUs (AMD EPYC).", "HSE06 band edges of a bulk crystal in our DFT code (20 atoms): 9 s on 60 vCPUs (AMD EPYC).", "HSE06 band edges of a bulk crystal in our DFT code (2 atoms): 4 s on 16 vCPUs (AMD EPYC).", "r²SCAN+rVV10 relaxation of a slab in our DFT code, 4 runs (96 to 166 atoms): 134 to 2,447 s each on 16 vCPUs (Intel Xeon).", "r²SCAN+rVV10 single point of a slab in our DFT code, 4 runs (96 to 166 atoms): 45 to 275 s each on 16 vCPUs (Intel Xeon).", "r²SCAN+rVV10 relaxation of a slab in our DFT code, 3 runs (70 atoms): 296 to 478 s each on 16 vCPUs (Intel Xeon).", "r²SCAN+rVV10 single point of a slab in our DFT code, 3 runs (70 atoms): 87 to 174 s each on 16 vCPUs (AMD EPYC, Intel Xeon)."]}